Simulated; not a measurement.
{"formula": "Sr5Ir3O12", "space_group": "P-62m", "property": "a calculation that gave no result", "of": {"calculation": "magnetocrystalline anisotropy", "settings": {"functional": "r2SCAN", "self-consistent": false}}, "method": {"name": "magnetocrystalline anisotropy, for the crystal as relaxed in r²SCAN", "program": "dft"}, "notes": ["The remaining notes are on the crystal's structure and ground state.", "Without a U, r²SCAN can turn an insulating oxide or halide with moments into a metal.", "The magnetic orders were compared without spin–orbit coupling, which is strong on Ir, and can change which is lowest.", "r²SCAN can give a metal moments that are too large, or that the real one lacks, and can choose the wrong order."], "caution": "The crystal's structure or ground state is in some doubt; see the notes after the results.", "structure": {"cell": {"a": 9.874, "c": 3.279}, "sites": [["Sr", "2c", "1/3", "2/3", 0], ["Sr", "3f", 0.2805, 0, 0], ["Ir", "3g", 0.6647, 0, 0.5], ["O", "3f", 0.5409, 0, 0], ["O", "3f", 0.7905, 0, 0], ["O", "6k", 0.214, 0.4416, 0.5]], "relaxed_in": "r²SCAN", "starting_structure": "a guess, made by putting other elements into another crystal's structure, and relaxing or resizing it with learned potentials"}, "ground_state": {"method": "r²SCAN", "program": "dft", "energy_above_hull_meV_per_atom": 0, "magnetic_order": "ferrimagnetic", "kind_of_order_is_decided_in_this_method": false}, "notes_on_the_results": {"notes": ["The anisotropy is not settled, since the spins' response to spin–orbit coupling could not be solved.", "The remaining notes are on the crystal's structure and ground state.", "The magnetic order is undecided, since the lowest states are too close to rank with confidence.", "Spin–orbit coupling takes the ground state's density of states at the Fermi level from 0.19 to 0.24 per eV per atom."]}, "run_times": {"this_calculation": ["r²SCAN single point with force-theorem magnetic anisotropy, stopped by an error (20 atoms, 176 k-points, spin-polarised): 1.7 min on 16 vCPUs (AMD EPYC)."]}}